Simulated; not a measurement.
{"title": "Diffusion of Si through W₂C, as an interstitial", "series": ["Guests in W₂C, between the sites", "Si in conducting carbides, between the sites"], "method": "Plane-wave PAW DFT in our DFT code, in a neutral periodic cell of the ideal crystal, of fixed size, at 0 K, with no zero-point energy or spin–orbit coupling. The learned potential PET-OMat-S 1.0 proposed starting structures, and gives none of the values. r²SCAN relaxed them with quicker settings: a 2×2×2 k-mesh, a smearing of 0.2 eV, coarser grids, larger cores for a host's late metals, and plane waves that fade out around 390 eV. r²SCAN's energies are single points at those structures, on a 6×6×6 mesh (interpolated from a coarser one) with that cutoff at 390 eV and a search for lower electronic and magnetic states, and are extrapolated from a smearing of 0.1 eV to none. PBEsol, RPBE and optB86b-vdW gave single points on the coarse mesh, with spin only where r²SCAN has moments and with those structures stretched to each one's own lattice, and take r²SCAN's correction for the mesh. HSE06 did likewise at r²SCAN's lattice, for r²SCAN's lowest form and highest saddle alone, though a hybrid on so coarse a mesh is unreliable in a conductor. As a second code, VASP repeated r²SCAN's single points on the coarse mesh, at 600 eV and with its own PAW datasets, and takes the same correction. It's left out where its run seems to have lost the guest's moment, or didn't converge.", "search": "The potential found 17 forms and tried 85 paths between them. r²SCAN then made 24 relaxations, screened the saddles that could matter by single points, and made 13 climbing-image elastic bands, from bent starts. No saddle's vibrations were calculated. The search lets the guest push out a host atom that stays near, but adds no other defect to the ideal crystal. This is diffusion through the perfect lattice, while in a real film grain boundaries are often much faster.", "definitions": "The migration barrier is the highest saddle of the lowest path found on which the guest can travel without end, over the defect's lowest form. The highest saddle over the guest's own element is the solution energy plus the barrier. The guest comes from diamond-cubic Si. The host's formation energy takes its carbon from diamond. A relaxation volume is by how much the defect would swell the crystal at a fixed shape (which the bulk modulus also assumes), and directions are on the conventional cell's three axes.", "known_errors": "Interstitials' barriers in compounds haven't been checked against measurements. In tests, a final mesh 1.6 times as dense moved 9 barriers by 0.01 eV on average (0.4% of their size, and 0.03 eV at most), and 21 vacancies' formation energies by 0.03 eV on average (1.4% of their size, and 0.13 eV at most). Cells of twice the size moved 14 barriers by 0.09 eV on average (3.0% of their size, and 0.39 eV at most), and 12 vacancies' formation energies by 0.07 eV on average (2.3% of their size, and 0.29 eV at most). VASP in our DFT code's place moved 7 barriers by 0.01 eV on average (0.3% of their size, and 0.02 eV at most), and 4 vacancies' formation energies by 0.01 eV on average (0.3% of their size, and 0.02 eV at most). The search can miss a lower path or form. Of 53 routes that a test searched again, twice as hard and with other potentials, 4 ended with a saddle or a resting form over 0.1 eV lower, and 2 with one that much higher, by up to 23% of the barrier. ", "host": {"name": "W₂C", "structure": "ε-Fe₂N type, a hexagonal metal with half its octahedral holes filled", "space_group": "P-31m (162)", "r²SCAN lattice constants, Å": [5.226, 5.226, 4.745], "r²SCAN bulk modulus, GPa": 352, "supercell": "108 sites, at least 11.48 Å from their images", "formation energy, eV per atom": {"r²SCAN": -0.03, "PBEsol": -0.08, "RPBE": -0.05, "optB86b-vdW": -0.07, "r²SCAN in VASP": -0.02}, "r²SCAN mean Bader charges, e": {"W": 0.89, "C": -1.78}, "r²SCAN chemical potentials, in eV from the pure elements'": {"W-rich": {"W": 0.0, "C": -0.08}, "C-rich": {"W": -0.04, "C": 0.0}}}, "values": {"migration barrier, eV": {"r²SCAN": 1.25, "PBEsol": 1.31, "RPBE": 1.18, "optB86b-vdW": 1.23, "HSE06": 1.15, "r²SCAN in VASP": 1.24}, "solution energy, eV": {"r²SCAN": 4.13, "PBEsol": 3.87, "RPBE": 4.02, "optB86b-vdW": 3.88, "r²SCAN in VASP": 4.12}, "highest saddle over the guest's own element, eV": {"r²SCAN": 5.38, "PBEsol": 5.18, "RPBE": 5.2, "optB86b-vdW": 5.11, "r²SCAN in VASP": 5.36}, "directions": "That barrier is for travel within the (0 0 1) plane or any equivalent.", "migration barrier in all three dimensions, eV": {"r²SCAN": 2.16, "PBEsol": 2.34, "RPBE": 2.11, "optB86b-vdW": 2.21, "r²SCAN in VASP": 2.16}, "agreement": "r²SCAN, PBEsol, RPBE and optB86b-vdW put the migration barrier from 1.18 to 1.31 eV, a spread of 10% of r²SCAN's value."}, "rates": {"about": "Each is log₁₀ of a rate in s⁻¹, as ν exp(−E/kT) with that functional's energy. ν is 4.8 THz, the frequency in a sine-shaped well of the limiting hop's r²SCAN height, length and mass. That leaves out the entropy and the number of equivalent hops, which can add two or more decades, and an error of 0.1 eV is 0.75 decades at 400 °C.", "one interstitial's passages over the highest saddle": {"100 °C": {"r²SCAN": -4.2, "PBEsol": -5.0, "RPBE": -3.3, "optB86b-vdW": -3.9}, "400 °C": {"r²SCAN": 3.3, "PBEsol": 2.9, "RPBE": 3.8, "optB86b-vdW": 3.5}, "800 °C": {"r²SCAN": 6.8, "PBEsol": 6.5, "RPBE": 7.1, "optB86b-vdW": 6.9}}}, "the lowest form, in r²SCAN": {"form": "The guest lies off the sites, 1.99 Å from the nearest.", "guest's nearest atoms' distances, Å": {"C": [1.94], "W": [2.39, 2.39, 2.39, 2.44, 2.44, 2.44]}, "guest's Bader charge, e": 0.5, "guest's Bader volume, Å³": 9.9, "guest's moment, μB": 0.0, "relaxation volume, Å³": 12.3, "atoms around the guest (x y z from it, Å)": "C 0.00 0.00 1.94; W 1.05 -1.82 1.12; W -2.10 0.00 1.12; W 1.05 1.82 1.12; W -0.95 1.65 -1.52; W 1.91 0.00 -1.52; W -0.96 -1.65 -1.52; C 0.00 0.00 -2.56; C 0.00 -3.05 -0.22; C -2.64 -1.52 -0.22; C 2.64 -1.52 -0.22; C 2.64 1.53 -0.22; C -2.64 1.53 -0.22; C 0.00 3.05 -0.22"}, "the highest saddle, in r²SCAN": {"on a hop in which": "the guest moves 3.06 Å", "guest's nearest atoms' distances, Å": {"W": [2.21, 2.24, 2.51, 2.51, 2.72, 2.72], "C": [2.59, 2.59, 2.73, 2.8]}, "guest's Bader charge, e": 0.59, "guest's Bader volume, Å³": 10.3, "guest's moment, μB": 0.0, "relaxation volume, Å³": 14.8, "atoms around the guest (x y z from it, Å)": "W 0.82 -1.43 1.47; W -0.64 1.11 -1.84; W -2.19 0.81 0.90; W 0.40 2.31 0.90; C 1.31 0.67 2.13; C -1.24 -0.80 2.13; W -0.39 -2.25 -1.46; W 2.15 -0.79 -1.46; C -1.36 2.36 -0.28; C 1.39 -2.41 -0.28; C -1.31 -0.74 -2.70; C 1.29 0.77 -2.70; W -2.13 -2.25 0.93; W 3.01 0.73 0.93; W -0.44 0.77 3.23; W -3.01 -0.77 -1.48; W 2.17 2.22 -1.48"}, "path": {"about": "Energies here are r²SCAN's with the quicker settings, over form A, which is the lowest with the final ones. These hops can be repeated without end, and each round advances the guest by 5.23 Å along [1 1 0] on average.", "forms": {"A": {"energy, eV": 0.0, "form": "The guest lies off the sites, 1.99 Å from the nearest."}, "B": {"energy, eV": 0.03, "form": "The guest lies off the sites, 1.98 Å from the nearest."}}, "hops": [{"from": "B", "to": "B", "in which": "the guest moves 3.06 Å", "top, eV": 1.27}, {"from": "B", "to": "B", "in which": "the guest moves 3.06 Å", "top, eV": 1.27}]}, "run_times": ["r²SCAN relaxation of the perfect supercell, in our DFT code (108 atoms): 67 s on 16 vCPUs (AMD EPYC).", "r²SCAN single points at the full cutoff, on the fine mesh with a search for lower electronic states, and on the coarse mesh, in our DFT code, 6 runs (108 to 109 atoms): 249 to 693 s each on 32 vCPUs (AMD EPYC, AMD EPYC 9755, Intel Xeon).", "single points in PBEsol, RPBE, optB86b-vdW, in our DFT code, 2 runs (108 to 109 atoms): 149 to 491 s each on 8 vCPUs (AMD EPYC).", "relaxations of a reference crystal or molecule in each functional, in our DFT code, 8 runs (1 to 9 atoms): 4 to 70 s each on 8 vCPUs (AMD EPYC).", "a search for forms and paths with the learned potential PET-OMat-S 1.0, which only proposes structures, 2 runs (109 atoms): 918 to 3,080 s each on 8 vCPUs (AMD EPYC, Intel Xeon).", "a stretch of the search for the lowest path, which is many r²SCAN relaxations and elastic bands, in our DFT code, 4 runs (109 atoms): 706 to 3,846 s each on 16 vCPUs (AMD EPYC, AMD EPYC 9755, Intel Xeon).", "single points in HSE06, in our DFT code (109 atoms): 41 s on one H100."]}